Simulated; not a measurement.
{"formula": "La2MgZn3", "space_group": "P-3m1", "property": "magnetic ground state among collinear orders", "method": {"name": "r²SCAN", "program": "dft", "known_error": "On metals with no moment on V to Ni or in an f shell in our tests, it told rightly whether a magnet has a net moment or is an antiferromagnet in 4 of 7, gave moments to 7 of 18 that have no magnetic order, and made weak magnets' moments several times too large. Its competing phases and elements may have used any of our builds. Put on one zero, their energies agreed within 0.13 meV per atom in nine of ten, but about one magnetic run in fifty ended in another state."}, "values": {"magnetic_order": "none", "kind_of_order_is_decided_in_this_method": true, "net_moment_μB_per_formula_unit": 0.0}, "structure": {"cell": {"a": 5.063, "c": 12.853}, "sites": [["La", "1a", 0, 0, 0], ["La", "1b", 0, 0, 0.5], ["La", "2d", "1/3", "2/3", 0.1862], ["Mg", "2d", "1/3", "2/3", 0.6595], ["Zn", "2c", 0, 0, 0.2588], ["Zn", "2d", "1/3", "2/3", 0.4197], ["Zn", "2d", "1/3", "2/3", 0.9016]], "relaxed_in": "r²SCAN", "starting_structure": "a guess, made by putting other elements into a known structure and scaling its cell"}, "ground_state": {"method": "r²SCAN", "program": "dft", "energy_above_hull_meV_per_atom": 36}, "notes_on_the_results": {"notes": ["No lower state came from starting with parallel spins."]}}